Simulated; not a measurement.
{"series": "Core-level shifts of Ga in α-Al₂O₃", "what_changes": "its site, its partner and the charge", "about": "These values are gathered from the members' own records, and the series may have further members that aren't given here. A pair of members is compared in the methods that have both. The methods disagree on it if two put it in opposite orders, each by more than any stated margin, and it's otherwise too close to tell if one is within that margin. Signs are counted likewise. A percentage is null where the mean size is within the margin. Agreement between methods doesn't show that they're right.", "quantities": [{"quantity": "its Ga 2p shift, against the line of Ga_Al(0) in the same crystal, in eV", "methods_and_checks": ["Each is a ΔSCF shift in VASP, with a whole core hole, on r²SCAN's structure in a cell of 190 sites, and is positive for a higher binding energy. A small v is a vacancy. This method missed its lab check: r²SCAN's shifts of hosts' atoms were a mean 56% off those measured for the same bonds at surfaces, at interfaces and in films, mostly too large at charged defects and too small at neutral ones, and its shifts of guests were 89% off. That of Si–H in silicon had the wrong sign, and no metal's line was checked."], "members": [{"member": "C_Al–Ga_Al(+1)", "note": "The Ga has 6 O at 1.81 to 2.35 Å.", "r²SCAN": 0.38, "HSE06": 0.38, "PBEsol": 0.37}, {"member": "C_O–Ga_Al(+2)", "note": "The Ga has 5 O at 1.92 to 2.12 Å and 1 C at 1.98 Å.", "r²SCAN": 0.25, "HSE06": 0.24, "PBEsol": 0.24}, {"member": "C_O–Ga_Al(-2)", "note": "The Ga has 1 C at 1.86 Å and 5 O at 1.90 to 2.26 Å.", "r²SCAN": -1.68, "HSE06": -1.69, "PBEsol": -1.6}, {"member": "Ca_Al–Ga_Al(-1)", "note": "The Ga has 6 O at 1.88 to 2.12 Å.", "r²SCAN": -0.46, "HSE06": -0.46, "PBEsol": -0.45}, {"member": "Cl_O–Ga_Al(+1)", "note": "The Ga has 5 O at 1.82 to 2.16 Å and 1 Cl at 2.30 Å.", "r²SCAN": 0.73, "HSE06": 0.74, "PBEsol": 0.7}, {"member": "Cl_O–Ga_Al(-1)", "note": "The Ga has 3 O at 2.04 to 2.16 Å and 1 Cl at 2.55 Å.", "r²SCAN": -2.43, "HSE06": -2.52, "PBEsol": -2.31}, {"member": "F_O–Ga_Al(+1)", "note": "The Ga has 5 O at 1.84 to 2.05 Å and 1 F at 2.27 Å.", "r²SCAN": 0.79, "HSE06": 0.78, "PBEsol": 0.76}, {"member": "F_O–Ga_Al(-1)", "note": "The Ga has 5 O at 2.02 to 2.49 Å and 1 F at 2.31 Å.", "r²SCAN": -2.44, "HSE06": -2.52, "PBEsol": -2.3}, {"member": "Ga_Al–Cu_i(+1)", "note": "The Ga has 6 O at 1.87 to 2.12 Å.", "r²SCAN": 0.59, "HSE06": 0.59, "PBEsol": 0.57}, {"member": "Ga_Al–Ga_Al(0)", "note": "The Ga has 6 O at 1.90 to 2.05 Å.", "r²SCAN": -0.06, "HSE06": -0.06, "PBEsol": -0.06}, {"member": "Ga_Al–Ge_Al(+1)", "note": "The Ga has 6 O at 1.87 to 2.10 Å.", "r²SCAN": 0.6, "HSE06": 0.6, "PBEsol": 0.57}, {"member": "Ga_Al–Ge_Al(-1)", "note": "The Ga has 6 O at 1.95 to 2.00 Å.", "r²SCAN": -0.71, "HSE06": -0.71, "PBEsol": -0.69}, {"member": "Ga_Al–H_i(+1)", "note": "The Ga has 6 O at 1.86 to 2.28 Å.", "r²SCAN": 0.7, "HSE06": 0.7, "PBEsol": 0.68}, {"member": "Ga_Al–H_i(-1)", "note": "The Ga has 1 H at 1.58 Å and 6 O at 1.95 to 2.22 Å.", "r²SCAN": -0.87, "HSE06": -0.85, "PBEsol": -0.89}, {"member": "Ga_Al–Hf_Al(+1)", "note": "The Ga has 6 O at 1.88 to 2.11 Å.", "r²SCAN": 0.59, "HSE06": 0.59, "PBEsol": 0.56}, {"member": "Ga_Al–Hf_Al(-1)", "note": "The Ga has 3 O at 1.93 Å.", "r²SCAN": -2.16, "HSE06": -2.21, "PBEsol": -2.05}, {"member": "Ga_Al–La_Al(-2)", "note": "The Ga has 6 O at 2.06 to 2.51 Å.", "r²SCAN": -2.91, "HSE06": -2.99, "PBEsol": -2.78}, {"member": "Ga_Al–La_Al(0)", "note": "The Ga has 6 O at 1.88 to 2.07 Å.", "r²SCAN": -0.12, "HSE06": -0.12, "PBEsol": -0.12}, {"member": "Ga_Al–Mg_Al(-1)", "note": "The Ga has 6 O at 1.87 to 2.10 Å.", "r²SCAN": -0.5, "HSE06": -0.5, "PBEsol": -0.49}, {"member": "Ga_Al–N_O(+3)", "note": "The Ga has 5 O at 1.82 to 2.12 Å.", "r²SCAN": 1.45, "HSE06": 1.45, "PBEsol": 1.42}, {"member": "Ga_Al–N_O(-1)", "note": "The Ga has 1 N at 1.83 Å and 5 O at 1.92 to 2.13 Å.", "r²SCAN": -1.06, "HSE06": -1.06, "PBEsol": -1.01}, {"member": "Ga_Al–O_i(-2)", "note": "The Ga has 7 O at 1.89 to 2.33 Å.", "r²SCAN": -0.73, "HSE06": -0.71, "PBEsol": -0.76}, {"member": "Ga_Al–O_i(0)", "note": "The Ga has 6 O at 1.87 to 2.11 Å.", "r²SCAN": 0.16, "HSE06": 0.18, "PBEsol": 0.14}, {"member": "Ga_Al–Si_Al(+1)", "note": "The Ga has 6 O at 1.88 to 2.18 Å.", "r²SCAN": 0.45, "HSE06": 0.45, "PBEsol": 0.44}, {"member": "Ga_Al–Si_Al(-1)", "note": "The Ga has 6 O at 2.10 to 2.58 Å.", "r²SCAN": -2.56, "HSE06": -2.64, "PBEsol": -2.42}, {"member": "Ga_Al–Y_Al(-2)", "note": "The Ga has 6 O at 2.00 to 2.57 Å.", "r²SCAN": -2.94, "HSE06": -3.0, "PBEsol": -2.78}, {"member": "Ga_Al–Y_Al(0)", "note": "The Ga has 6 O at 1.92 to 2.04 Å.", "r²SCAN": -0.16, "HSE06": -0.15, "PBEsol": -0.16}, {"member": "Ga_Al–Zn_Al(-1)", "note": "The Ga has 6 O at 1.87 to 2.11 Å.", "r²SCAN": -0.51, "HSE06": -0.51, "PBEsol": -0.5}, {"member": "Ga_Al–Zr_Al(+1)", "note": "The Ga has 6 O at 1.88 to 2.10 Å.", "r²SCAN": 0.53, "HSE06": 0.53, "PBEsol": 0.51}, {"member": "Ga_Al–Zr_Al(-1)", "note": "The Ga has 3 O at 1.92 Å.", "r²SCAN": -2.12, "HSE06": -2.16, "PBEsol": -2.02}, {"member": "Ga_Al–v_Al(-3)", "note": "The Ga has 6 O at 1.80 to 2.18 Å.", "r²SCAN": -1.12, "HSE06": -1.11, "PBEsol": -1.1}, {"member": "Ga_Al–v_O(+2)", "note": "The Ga has 5 O at 1.82 to 2.06 Å.", "r²SCAN": 1.22, "HSE06": 1.24, "PBEsol": 1.2}, {"member": "Ga_Al–v_O(-2)", "note": "The Ga has 4 O at 2.13 to 2.73 Å and 3 Al at 2.33 to 2.65 Å.", "r²SCAN": -2.87, "HSE06": -2.88, "PBEsol": -2.68}, {"member": "Ga_Al–v_O(0)", "note": "The Ga has 4 O at 1.96 to 2.23 Å.", "r²SCAN": -0.44, "HSE06": -0.45, "PBEsol": -0.43}], "agreement": {"margin": 0.1, "all methods": {"on_each_member's_sign": {"agree": 33, "disagree": 0, "too_close_to_tell": 1}, "on_each_pair's_order": {"agree": 532, "disagree": 0, "too_close_to_tell": 29}}, "HSE06 against r²SCAN": {"on_each_member's_sign": {"agree": 33, "disagree": 0, "too_close_to_tell": 1}, "on_each_pair's_order": {"agree": 532, "disagree": 0, "too_close_to_tell": 29}, "mean_difference": -0.0124, "mean_absolute_difference_as_percent_of_the_mean_size": 1.7, "mean_absolute_difference_in_changes_between_members_as_percent_of_their_mean_size": 2.1}, "PBEsol against r²SCAN": {"on_each_member's_sign": {"agree": 33, "disagree": 0, "too_close_to_tell": 1}, "on_each_pair's_order": {"agree": 532, "disagree": 0, "too_close_to_tell": 29}, "mean_difference": 0.0285, "mean_absolute_difference_as_percent_of_the_mean_size": 4.4, "mean_absolute_difference_in_changes_between_members_as_percent_of_their_mean_size": 4.7}}}]}